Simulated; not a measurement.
{"property": "ideal tensile strength", "host": "GeTe", "host_structure": "polar rhombohedral", "load": "tension along [2 -1 -1 3]", "series": ["Ideal strengths of polar rhombohedral GeTe", "The ideal strength of polar rhombohedral crystals in tension along [2 -1 -1 3]"], "definition": "The crystal is stretched along [2 -1 -1 3], which is z, with its atoms and the other five stresses relaxed. The ideal strength is the first peak of the true stress against the engineering strain, along a path that keeps the cell's periodicity and the symmetry that the load leaves. It is an upper bound for a crystal with no defects, and real ones usually fail far below it.", "method": "r²SCAN, PBEsol and RPBE each relaxed the crystal and followed its own path, in VASP 6.6.1 (a patched build), in a cell of 2 atoms with 5,832 k-points and Gaussian smearing of 0.1 eV. All values are from plane waves to 600 eV and the PAW datasets Ge_d_GW and Te (but Te_GW in HSE06). Stresses were corrected for the basis's Pulay stress. An optimiser of ours relaxed whatever the load's symmetry leaves free, until what was left should change the stress by about 1% or 0.02 GPa, though a point, even the peak, can be some 6% high where the crystal is about to give way. The highest point was then nudged, within that symmetry, and relaxed again more tightly. A fall of under 2% or 0.03 GPa isn't counted as a peak. The peak is the highest calculated point, so its strain can be off by half a step, and its stress can be about 2% low. HSE06 is a single point at r²SCAN's peak, on 125 k-points. Its stress is the slope of its energy along that path, with r²SCAN's change to the finer mesh added, so it only estimates its own peak. The runs had no spin, and at the highest stress a start from parallel moments found no lower state. r²SCAN's path was tested near its highest stress, and further back if it was unstable there. The test took the phonons by finite displacements (Phonopy), at the 16 wavevectors of a supercell of 32 atoms with 35 k-points, and long waves in every direction from the elastic constants under that stress. It misses instabilities at other wavevectors, and any that has healed by that strain. Wavevectors are in the conventional cell's reciprocal vectors. Gaps are those on the k-mesh. There is no spin–orbit coupling, zero-point motion or temperature.", "known_errors": "On the cases calculated so far, the main method missed its check against published measurements, most of them taken from abstracts or at second hand: the limit in tension should be at least the strength of the best whiskers, nanowires and sheets, and was 2.4 times that at the median of 31 axes. But it was over 10% below in 5, mostly fcc metals along [1 1 0], whose measurements are themselves doubtful. Over all, the order was right in 84% of the pairs whose measurements differ by over 30%. In a sample of cases, a finer k-mesh with less smearing moved most peaks by under 1%, but several metals' by up to 7%. Where a curve pauses, the mesh can also decide whether that pause counts as the first peak, and so change the value severalfold. Single points in a second code, our DFT code, on the same structures gave most peak stresses within 2%, and all over 1 GPa within 6%. Where PBEsol's peak was estimated in the same way as HSE06's, as a test, it missed that functional's own by 1% at the median, but by over 10% in a few cases.", "doubts": ["Some of these results are doubtful; see the notes after them."], "peak_stress_GPa": {"r2SCAN": 1.33, "PBEsol": 3.22, "RPBE": 0.72, "HSE06": 1.67}, "agreement": "The methods span 2.5 GPa, or 144% of their mean size.", "strain_at_the_peak_percent": {"r2SCAN": 11.2, "PBEsol": 15.0, "RPBE": 8.7}, "how_the_path_ends": {"r2SCAN, PBEsol and RPBE": "The stress passes through a smooth peak."}, "earlier_instability": "In r²SCAN no tested phonon or long wave is clearly unstable at a strain of 8.8%, where the stress is 96% of its highest.", "peak_stress_over_modulus_under_this_load_r2SCAN": 0.047, "unstrained_crystal": {"space_group": "R3m (160)", "conventional_cell_to_which_the_indices_refer": {"r2SCAN": {"a_ang": 4.19, "c_ang": 11.051, "gamma": 120.0}, "PBEsol": {"a_ang": 4.164, "c_ang": 10.444, "gamma": 120.0}, "RPBE": {"a_ang": 4.261, "c_ang": 11.35, "gamma": 120.0}}, "modulus_under_this_load_from_the_elastic_constants_r2SCAN_GPa": 28.2, "the_same_from_a_parabola_through_the_path's_first_three_points_r2SCAN_GPa": 29.1, "structure_r2SCAN": {"cell_ang": [[0.653, 1.209, 4.187], [-3.265, 1.209, 2.702], [-1.306, -2.419, 3.444]], "atoms_ang": ["Ge -0.909 0.000 2.397", "Te -3.009 0.000 7.936"]}}, "path_r2SCAN": {"columns": ["strain_percent", "stress_GPa", "energy_meV_per_atom", "volume_change_percent", "strain_along_x_percent", "strain_along_y_percent", "the_Ge–Te_bond_that_stretches_most_ang", "gap_eV"], "rows": ["0.0 | 0.0 | 0.0 | 0.0 | 0.0 | 0.0 | 3.297 | 0.59", "1.0 | 0.27 | 0.3 | 0.7 | -0.1 | -0.2 | 3.326 | 0.58", "2.5 | 0.61 | 1.5 | 1.7 | -0.3 | -0.4 | 3.373 | 0.55", "5.0 | 0.98 | 5.0 | 3.5 | -0.6 | -0.8 | 3.456 | 0.5", "7.5 | 1.22 | 9.8 | 5.2 | -0.9 | -1.3 | 3.535 | 0.4", "8.8 | 1.28 | 12.5 | 6.1 | -0.9 | -1.5 | 3.568 | 0.35", "9.4 | 1.3 | 13.9 | 6.6 | -1.0 | -1.6 | 3.586 | 0.33", "10.0 | 1.32 | 15.3 | 7.0 | -1.1 | -1.6 | 3.604 | 0.31", "11.2 | 1.33 | 18.0 | 7.9 | -1.1 | -1.9 | 3.636 | 0.28", "12.5 | 1.31 | 20.9 | 8.8 | -1.3 | -2.1 | 3.676 | 0.24", "15.0 | 1.26 | 26.4 | 10.5 | -1.6 | -2.4 | 3.753 | 0.17"]}, "tests_of_stability_r2SCAN": {"columns": ["strain_percent", "lowest_phonon", "stiffness_of_the_softest_long_wave_GPa"], "rows": ["8.8 | 1.01 THz at q = (0.25, 0, 1) | 2.8"]}, "path_PBEsol_strain_percent_and_stress_GPa": "0.0 0.0; 1.0 0.51; 2.5 1.17; 5.0 2.03; 7.5 2.63; 10.0 2.99; 12.5 3.18; 15.0 3.22; 17.5 3.17; 20.0 2.99", "path_RPBE_strain_percent_and_stress_GPa": "0.0 0.0; 1.0 0.17; 2.5 0.4; 5.0 0.61; 6.2 0.68; 7.5 0.72; 8.7 0.72; 10.0 0.72; 12.5 0.65", "at_the_highest_stress_r2SCAN": {"space_group": "P1 (1)", "stresses_xx_yy_zz_yz_xz_xy_GPa_tension_positive": [0.0, 0.01, 1.33, 0.01, 0.0, 0.0], "bonds_in_the_cell_with_their_lengths_unstrained_and_here_ang": ["1 Ge–Te: 3.30 to 3.64", "1 Ge–Te: 3.30 to 3.57", "1 Ge–Te: 3.30 to 3.46", "1 Ge–Te: 2.82 to 2.81", "1 Ge–Te: 2.82 to 2.79", "1 Ge–Te: 2.82 to 2.78"], "structure": {"cell_ang": [[0.654, 1.192, 4.64], [-3.219, 1.163, 3.17], [-1.309, -2.384, 3.86]], "atoms_ang": ["Ge -0.904 -0.012 2.628", "Te -2.969 -0.016 9.043"]}}, "gaps_there_on_HSE06's_mesh_eV": {"HSE06": 0.68, "r2SCAN": 0.49}, "notes_on_the_results": {"doubts": ["HSE06's estimate is rough, since on its coarser k-mesh the same estimate of r²SCAN's own stress is 25% off.", "The functionals peak at very different strains, so they may not fail in the same way."]}, "run_times": ["r²SCAN relaxation of the crystal, in VASP (2 atoms): 570 s on 16 vCPUs (AMD EPYC).", "r²SCAN relaxations along the path, in VASP, 7 runs (2 atoms): 1,208 to 2,322 s each on 16 vCPUs (AMD EPYC).", "r²SCAN single point at the peak, and a trial of moments, in VASP (2 atoms): 1,694 s on 16 vCPUs (AMD EPYC).", "HSE06 single point at the peak, in VASP (2 atoms): 718 s on 32 vCPUs (AMD EPYC).", "r²SCAN single point at the peak, in VASP (2 atoms): 28 s on 16 vCPUs (AMD EPYC).", "r²SCAN phonons and stiffness of the unstrained crystal, in VASP (32 atoms): 3,924 s on 32 vCPUs (AMD EPYC).", "r²SCAN phonons and stiffness of the strained crystal, in VASP (32 atoms): 6,477 s on 32 vCPUs (AMD EPYC).", "PBEsol relaxation of the crystal, in VASP (2 atoms): 159 s on 16 vCPUs (AMD EPYC).", "PBEsol relaxations along the path, in VASP, 3 runs (2 atoms): 1,114 to 1,419 s each on 16 vCPUs (AMD EPYC, Intel Xeon).", "RPBE relaxation of the crystal, in VASP (2 atoms): 196 s on 16 vCPUs (AMD EPYC).", "RPBE relaxations along the path, in VASP, 2 runs (2 atoms): 1,447 to 1,583 s each on 16 vCPUs (AMD EPYC)."]}